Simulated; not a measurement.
{"series": "Adsorption of the compounds MF3 on bare monoclinic HfO₂(-111)", "what_changes": "the central atom M", "about": "These values are gathered from the members' own records, and the series may have further members that aren't given here. A pair of members is compared in the methods that have both. The methods disagree on it if two put it in opposite orders, each by more than any stated margin, and it's otherwise too close to tell if one is within that margin. Signs are counted likewise. A percentage is null where the mean size is within the margin. Agreement between methods doesn't show that they're right.", "quantities": [{"quantity": "adsorption energy, in eV", "methods_and_checks": ["Plane-wave PAW DFT, with one adsorbate in a periodic slab's cell. A learned potential proposed the poses, r²SCAN+rVV10 relaxed the best, and the other functionals took its lowest structure, which they relaxed again on metals and left as it was elsewhere, so another form may be lower in them. Each value is for the lowest structure found in which the adsorbate stays whole, counted from the clean slab and the free adsorbate, and is negative for binding. A member that reacted in every start, or in effect in its lowest structure, is missing. Reactions weren't searched for and no barrier was calculated, so a member with no remark on a lower product may be only metastable too. Members can also differ in their cell, as each one's coverage shows, and unlike surfaces in their slab's thickness and in how fully they're ended."], "members": [{"member": "BF3", "note": "0.8 per nm²; B bonded to the surface's O at 1.41 Å; its class is unchecked against measurements", "r²SCAN+rVV10": -2.56, "rev-vdW-DF2": -2.15, "RPBE-D3": -1.76, "HSE06-D3": -2.43, "ωB97M-V": -2.62}, {"member": "NF3", "note": "0.8 per nm²; N bonded to the surface's Hf at 2.58 Å; the search also met a lower product of a reaction, at -6.27 eV in r²SCAN+rVV10; its class is unchecked against measurements", "r²SCAN+rVV10": -0.51, "rev-vdW-DF2": -0.35, "RPBE-D3": -0.2, "HSE06-D3": -0.41, "ωB97M-V": -0.5}, {"member": "ClF3", "note": "0.8 per nm²; F bonded to the surface's Hf at 2.20 Å; the search also met a lower product of a reaction, at -3.89 eV in r²SCAN+rVV10; its class is unchecked against measurements", "r²SCAN+rVV10": -1.88, "rev-vdW-DF2": -1.7, "RPBE-D3": -1.3, "HSE06-D3": -1.47, "ωB97M-V": -1.32}], "agreement": {"margin": 0.05, "all methods": {"on_each_member's_sign": {"agree": 3, "disagree": 0}, "on_each_pair's_order": {"agree": 3, "disagree": 0}}, "rev-vdW-DF2 against r²SCAN+rVV10": {"on_each_member's_sign": {"agree": 3, "disagree": 0}, "on_each_pair's_order": {"agree": 3, "disagree": 0}, "mean_difference": 0.25, "mean_absolute_difference_as_percent_of_the_mean_size": 15.2, "mean_absolute_difference_in_changes_between_members_as_percent_of_their_mean_size": 12.2}, "RPBE-D3 against r²SCAN+rVV10": {"on_each_member's_sign": {"agree": 3, "disagree": 0}, "on_each_pair's_order": {"agree": 3, "disagree": 0}, "mean_difference": 0.563, "mean_absolute_difference_as_percent_of_the_mean_size": 34.1, "mean_absolute_difference_in_changes_between_members_as_percent_of_their_mean_size": 23.9}, "HSE06-D3 against r²SCAN+rVV10": {"on_each_member's_sign": {"agree": 3, "disagree": 0}, "on_each_pair's_order": {"agree": 3, "disagree": 0}, "mean_difference": 0.213, "mean_absolute_difference_as_percent_of_the_mean_size": 12.9, "mean_absolute_difference_in_changes_between_members_as_percent_of_their_mean_size": 15.1}, "ωB97M-V against r²SCAN+rVV10": {"on_each_member's_sign": {"agree": 3, "disagree": 0}, "on_each_pair's_order": {"agree": 3, "disagree": 0}, "mean_difference": 0.17, "mean_absolute_difference_as_percent_of_the_mean_size": 12.7, "mean_absolute_difference_in_changes_between_members_as_percent_of_their_mean_size": 30.2}}}]}